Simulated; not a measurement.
{"material": "amorphous Si₃₆Sc₂₇Y₂₀Al₁₇ oxide", "family": "silicate, aluminate and oxynitride glasses", "design": {"Al": 17, "Mg": 0, "Sr": 0, "La": 0, "Y": 20, "Sc": 27, "Ta": 0, "Ti": 0, "nitrogen": 0}, "nominal_atomic_percent": {"Si": 13.43, "Sc": 10.07, "Y": 7.46, "Al": 6.34, "O": 62.69}, "method": "One small cell of this glass, which a learned potential quenched from the melt. r²SCAN in the DFT code relaxed the atoms without spin, in a cell whose volume the potential had set, and HSE06 was run on the result. A gap lies between a cell's highest filled and lowest empty levels at Γ, so tail and defect states count. The formation energy is from the elements' crystals and O₂ and N₂ molecules, with no correction. The quench is many orders of magnitude faster than any real melt's, and the glass has no hydrogen or pores, so a deposited film may be denser or lighter. This composition may crystallise or unmix when it is really melted.", "check_against_measurements": "None of these values has been checked against measurements.", "atoms_in_the_cell": {"Al": 6, "O": 52, "Sc": 8, "Si": 11, "Y": 6}, "shows_crystalline_order": false, "formation_energy_ev_per_atom": -3.316, "r2scan_gap_ev": 4.09, "hse06_gap_ev": 5.433, "relaxation": {"converged": true, "steps": 8, "energy_change_ev": -0.14, "largest_force_left_ev_per_angstrom": 0.015}, "structure_from_the_learned_potential": {"cubic_cell_side_angstrom": 10.225, "positions_angstrom": {"Al": [[8.614, 0.991, 4.636], [7.594, 3.588, 4.993], [7.338, 2.521, 7.657], [2.668, 8.502, 2.358], [6.246, 7.163, 0.089], [2.789, 3.862, 4.552]], "O": [[8.329, 9.877, 8.861], [1.155, 3.94, 7.024], [8.294, 7.865, 6.497], [4.717, 6.18, 0.009], [1.155, 1.154, 7.158], [0.227, 4.348, 10.176], [4.598, 5.98, 7.489], [6.949, 4.76, 3.867], [7.42, 2.199, 3.963], [9.696, 9.042, 2.56], [4.723, 0.368, 6.281], [2.671, 5.016, 9.148], [7.879, 1.328, 6.329], [1.617, 2.521, 8.982], [1.36, 4.429, 3.587], [9.908, 5.72, 2.357], [1.793, 10.062, 2.717], [2.453, 2.453, 5.534], [9.265, 3.777, 5.465], [6.683, 1.542, 0.95], [5.703, 7.845, 5.665], [9.118, 5.334, 7.656], [9.995, 10.017, 5.391], [9.18, 2.751, 8.016], [6.041, 1.211, 8.294], [3.677, 2.451, 7.659], [2.265, 9.279, 5.904], [0.43, 9.201, 7.929], [3.603, 0.101, 8.75], [3.406, 5.472, 4.708], [5.029, 0.475, 3.192], [0.137, 0.759, 0.718], [7.354, 5.968, 1.186], [5.432, 8.674, 9.378], [6.788, 3.84, 6.544], [0.582, 6.981, 4.568], [3.104, 7.643, 8.681], [8.398, 3.562, 1.175], [7.24, 6.745, 8.89], [7.036, 3.538, 9.242], [3.697, 8.539, 3.778], [7.005, 8.526, 1.124], [9.588, 7.013, 10.032], [2.234, 3.657, 1.171], [5.689, 3.79, 1.401], [9.857, 1.433, 3.23], [7.811, 7.16, 3.426], [3.364, 8.855, 0.807], [5.387, 6.551, 2.673], [7.63, 9.696, 4.453], [3.952, 3.104, 3.44], [2.112, 6.781, 2.366]], "Sc": [[9.095, 7.956, 8.379], [9.175, 8.224, 4.653], [10.158, 0.967, 8.957], [6.797, 10.116, 10.057], [8.927, 7.462, 1.578], [8.646, 5.118, 9.686], [5.73, 2.241, 2.871], [0.06, 3.64, 1.96]], "Si": [[6.946, 3.125, 0.588], [4.482, 1.059, 7.734], [3.798, 6.132, 8.869], [6.881, 5.94, 2.799], [0.973, 6.031, 3.329], [0.247, 0.244, 2.272], [3.795, 8.892, 9.501], [9.746, 3.977, 6.998], [2.066, 2.561, 7.222], [1.749, 3.885, 9.865], [0.93, 9.875, 6.539]], "Y": [[3.878, 4.98, 2.055], [3.282, 0.558, 4.451], [3.562, 7.332, 5.69], [6.741, 6.106, 6.852], [5.92, 8.707, 3.378], [6.816, 9.648, 6.567]]}}, "structure_relaxed_by_dft": {"cubic_cell_side_angstrom": 10.225, "positions_angstrom": {"Al": [[8.607, 0.973, 4.65], [7.612, 3.566, 4.983], [7.308, 2.514, 7.653], [2.679, 8.515, 2.36], [6.252, 7.164, 0.075], [2.804, 3.87, 4.558]], "O": [[8.28, 9.858, 8.855], [1.148, 3.947, 7.047], [8.295, 7.836, 6.503], [4.722, 6.193, 0.009], [1.125, 1.181, 7.142], [0.222, 4.361, 10.131], [4.568, 5.979, 7.482], [7.018, 4.775, 3.875], [7.401, 2.173, 3.965], [9.697, 9.038, 2.56], [4.701, 0.374, 6.281], [2.678, 5.01, 9.15], [7.857, 1.316, 6.334], [1.629, 2.512, 8.993], [1.396, 4.454, 3.554], [9.934, 5.748, 2.33], [1.794, 10.065, 2.707], [2.453, 2.469, 5.54], [9.28, 3.708, 5.488], [6.704, 1.565, 0.941], [5.688, 7.828, 5.651], [9.074, 5.284, 7.66], [9.986, 9.991, 5.402], [9.168, 2.698, 8.032], [6.025, 1.202, 8.3], [3.675, 2.455, 7.659], [2.264, 9.295, 5.925], [0.411, 9.248, 7.942], [3.594, 0.091, 8.747], [3.463, 5.468, 4.673], [5.061, 0.449, 3.185], [0.118, 0.723, 0.712], [7.376, 5.989, 1.176], [5.44, 8.676, 9.35], [6.778, 3.817, 6.518], [0.589, 6.979, 4.563], [3.093, 7.645, 8.7], [8.406, 3.582, 1.158], [7.235, 6.746, 8.87], [7.02, 3.553, 9.236], [3.7, 8.547, 3.787], [6.999, 8.526, 1.107], [9.572, 7.035, 10.016], [2.2, 3.671, 1.17], [5.706, 3.795, 1.433], [9.852, 1.408, 3.245], [7.827, 7.173, 3.41], [3.418, 8.862, 0.821], [5.416, 6.528, 2.689], [7.625, 9.675, 4.485], [3.968, 3.077, 3.457], [2.137, 6.795, 2.371]], "Sc": [[9.08, 7.983, 8.373], [9.153, 8.201, 4.675], [10.181, 0.975, 8.958], [6.775, 10.124, 10.078], [8.913, 7.512, 1.555], [8.642, 5.16, 9.692], [5.731, 2.214, 2.865], [0.066, 3.729, 1.917]], "Si": [[6.945, 3.148, 0.582], [4.468, 1.059, 7.736], [3.798, 6.141, 8.881], [6.918, 5.936, 2.794], [0.991, 6.051, 3.319], [0.241, 0.241, 2.277], [3.81, 8.889, 9.501], [9.737, 3.933, 7.024], [2.064, 2.563, 7.217], [1.745, 3.89, 9.861], [0.925, 9.89, 6.536]], "Y": [[3.88, 4.992, 2.112], [3.292, 0.573, 4.425], [3.548, 7.339, 5.694], [6.704, 6.076, 6.841], [5.923, 8.665, 3.414], [6.805, 9.656, 6.596]]}}, "run_times": ["a learned potential's quench at 7 K/ps in LAMMPS, 4 melts to a run, 4 runs (402 atoms): 3,933 to 4,648 s each on 4 vCPUs (AMD EPYC).", "a learned potential's quench of 6 small cells in LAMMPS (83 atoms): 289 s on 4 vCPUs (AMD EPYC).", "r²SCAN relaxation, 6 runs (78 to 83 atoms): 50 to 80 s each on 16 vCPUs (AMD EPYC, Intel Xeon).", "r²SCAN single point, 6 runs (78 to 83 atoms): 6 to 13 s each on 16 vCPUs (AMD EPYC).", "HSE06 single point, 6 runs (78 to 83 atoms): 21 to 26 s each on 16 vCPUs (AMD EPYC)."]}